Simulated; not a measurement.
{"formula": "BaPdZnSi2", "space_group": "I-4m2", "property": "Bader charges", "method": {"name": "r²SCAN, with Bader's analysis of the density", "program": "our DFT code", "known_error": "In our tests on over 100 crystals, our DFT code's and VASP's mean charges of an element differed by 0.01 e in the median, and by about 0.3 e at most, in perchlorates, where our DFT code's match a calculation with all the electrons."}, "notes": ["A Bader charge is not an oxidation state: in a salt it's usually smaller, and in an alloy it also counts how the atoms share the space.", "Our own script averages the atoms' charges, and gives any maximum of the density on a bond between two like atoms of a non-metal or metalloid to those atoms.", "Electrons between the atoms, as in an electride, count as an atom's unless the density has a maximum there."], "values": {"mean_charges_e": {"Ba": 1.21, "Pd": -0.68, "Zn": 0.16, "Si": -0.34}, "mean_basin_volumes_Å3": {"Ba": 23.6, "Pd": 21.0, "Zn": 15.4, "Si": 20.0}}, "structure": {"cell": {"a": 4.4, "c": 10.336}, "sites": [["Ba", "2a", 0, 0, 0], ["Pd", "2c", 0, 0.5, 0.25], ["Zn", "2d", 0, 0.5, 0.75], ["Si", "4e", 0, 0, 0.3773]], "relaxed_in": "r²SCAN", "starting_structure": "a guess, made by putting other elements into a known structure and scaling its cell"}, "ground_state": {"method": "r²SCAN", "program": "our DFT code", "energy_above_hull_meV_per_atom": 68, "magnetic_order": "none"}, "run_times": {"this_property": ["Our DFT code, r²SCAN single point with Bader charges (5 atoms, 864 k-points): 18 s on 4 vCPUs (AMD EPYC)."]}}